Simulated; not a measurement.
{"material": "Pmc2₁ AlGaN₂(100) [wurtzite (11-20)] on P2₁/m TiS₃(001)", "family": "junctions of semiconductors and insulators", "design": {"substrate": "TiS3", "film": "AlGaN2", "fit": 1}, "method": "One abrupt interface between two stoichiometric slabs in vacuum, at 0 K, with the film strained to the substrate. Indices are on the axes of each space group's standard setting. Each crystal was relaxed beforehand in r²SCAN+rVV10 in VASP. The learned potential PET-MAD ranked its faces and endings, and with D3 chose the arrangement, and but for magnetic metals and some other magnets set the film's thinning and inner displacements and each slab's far face, which DFT holds as they are. r²SCAN+rVV10 in our DFT code (PAW, 480 eV, dipole correction) relaxed up to 6 Å on each side of the interface, and the same atoms of each slab alone, for up to three pairs of endings. The values are those of the pair with the highest work of separation less the cost of its two cuts, which is the potential's less what the bare slabs gain in DFT. Band edges are those of the unstrained bulk crystals in HSE06, plus any spin–orbit shift from r²SCAN in VASP, lined up by the atoms' potentials in each slab's middle, and followed to the interface along any field there.", "check_against_measurements": {"summary": "The valence offsets were compared with published measurements on 103 pairs, whatever face was measured, and the conduction offsets on 40, many of them derived from measured gaps. They were 0.91 and 0.93 eV off (root mean square). Half of the valence offsets were within 0.38 eV, but 19 missed by over 1 eV, and the worst by 3.9 eV. Sorted afterwards, those with a face that is said to be made neutral by a partly filled plane, or with a warning of a field, did no better than predicting no change, and those with a gap of over 6 eV were about 1.2 eV off. The work and the dipole are unchecked. About a fifth of the library was added after this comparison: most of its magnets, ordered alloys and semimetals, every crystal of over 24 atoms, and those with Pr, Nd or a noble gas.", "properties": {"valence offset": {"bar": "missed, with a mean error in a change of 0.92 eV, against a bar of 0.35 and 1.76 for predicting no change", "least_change_taken_as_resolved": "0.95 eV"}, "conduction offset": {"bar": "missed, with a mean error in a change of 0.70 eV, against a bar of 0.35 and 1.42 for predicting no change", "least_change_taken_as_resolved": "0.95 eV"}}}, "warnings": ["Under this face, AlGaN₂'s ordered cell has planes with unlike shares of Ga and Al, where a random alloy's are alike. So its bare levels and the values belong to this ordering and ending, and needn't be the alloy's.", "AlGaN₂ is a small ordered cell, which stands for a crystal whose mixed atoms are usually disordered. Its gap and band edges may differ from a random one's by a few tenths of an eV.", "Nothing tests how far the two crystals would react in time, or whether this interface could be grown. Other faces, endings or oxygen contents can give very different values."], "substrate": {"formula": "TiS3", "space_group": "P2_1/m", "lattice_lengths_A": [4.988, 3.403, 8.81], "face": "(001)", "cells_in_the_ending": 1, "outer_planes_before_relaxing": "S₂, Ti at 1.5 Å, S at 2.4 Å", "on_the_relaxed_bare_face": "each element's outermost atom lies at a depth of 0.0 Å for S and 1.5 Å for Ti", "hse06_gap_eV": 1.09, "r2scan_rvv10_gap_without_spin_orbit_coupling_eV": 0.49, "spin_orbit_coupling_included": false, "bare_ionisation_energy_eV": 5.85, "bare_electron_affinity_eV": 4.76}, "film": {"formula": "AlGaN2", "space_group": "Pmc2_1", "lattice_lengths_A": [3.141, 5.435, 5.088], "face": "(100)", "cells_in_the_ending": 1, "outer_planes_before_relaxing": "Al₂N₂, Ga₂N₂ at 1.6 Å", "on_the_relaxed_bare_face": "each element's outermost atom lies at a depth of 0.0 Å for N, 0.2 Å for Al and 1.5 Å for Ga", "note": "The lattice lengths are the unstrained crystal's, and the bare levels the strained film's.", "hse06_gap_eV": 4.39, "r2scan_rvv10_gap_without_spin_orbit_coupling_eV": 3.55, "spin_orbit_coupling_included": true, "bare_ionisation_energy_eV": 6.71, "bare_electron_affinity_eV": 2.32}, "fit": "3 cells of AlGaN₂(100) on 5 of TiS₃(001), with [001] along [100], in 84.9 Å² and 264 atoms; the film is strained by +4.3% and −2.0% in the plane and −0.7% along its normal", "values": {"valence_offset_eV": -0.37, "conduction_offset_eV": 2.93, "work_of_separation_J_per_m2": 0.43, "shortest_distance_across_A": 2.68, "interface_dipole_eV": 0.49, "alignment": "straddling (type I), with the lower conduction edge in TiS₃ and the higher valence edge in TiS₃"}, "standard_errors": {"work_of_separation_J_per_m2": 0.01, "valence_offset_eV": 0.17, "conduction_offset_eV": 0.17, "interface_dipole_eV": 0.01, "shortest_distance_across_A": 0.07}, "definitions": {"valence_offset_eV": "The film's valence edge less the substrate's.", "conduction_offset_eV": "The film's conduction edge less the substrate's.", "work_of_separation_J_per_m2": "The energy to part the interface into two relaxed slabs, with the film still strained.", "shortest_distance_across_A": "The shortest distance between an atom of the substrate and one of the film.", "interface_dipole_eV": "How far joining raises the film's levels against the substrate's, from where a common vacuum level puts them.", "standard_errors": "Rough allowances for tied endings, a field in a slab, charge in r²SCAN's bands or a semimetal's gap on the k-mesh. They aren't statistical, and leave out the method's own error."}, "search": ["the learned potential PET-MAD, with D3's dispersion, relaxed 32 placings of 2 pairs of endings, and has a work of separation of 0.48 J/m² for this one", "TiS₃ ends, before relaxing and in one cell of its face, in S₂, Ti at 1.5 Å, S at 2.4 Å", "AlGaN₂ ends, before relaxing and in one cell of its face, in Al₂N₂, Ga₂N₂ at 1.6 Å", "AlGaN₂'s indices are on its ordered cell's axes, and its (100) is the (11-20) face of its parent wurtzite"], "other_endings": ["in the same DFT with AlGaN₂ ending in Ga₂N₂, Al₂N₂ at 1.6 Å, which ranks 0.01 J/m² behind: valence offset −0.72 eV, conduction offset +2.58 eV, dipole +0.47 eV and work of separation 0.41 J/m², with a bare ionisation energy of 7.04 eV for AlGaN₂ and Ga–S nearest across (its joined cell's furthest atom, of Ga, moved 0.29 Å)", "another pair of endings ties with the first, in this ranking or in the potential's alone, so its values could have come first"], "bonding": "shortest distance across 2.68 Å (Al–S, the film's atom first); contacts within 1.17 times their covalent radii and 0.7 Å of both atoms' shortest: none", "structure": {"cell_A": [[0.0, 4.988, 0.0], [-17.014, 0.0, 0.0], [0.0, 0.0, 56.0]], "symbols": "S S Ti S S Ti S S S S Ti S S Ti S S S S Ti S S Ti S S S S Ti S S Ti S S S S Ti S S Ti S S S S Ti S S Ti S S S S Ti S S Ti S S S S Ti S S Ti S S S S Ti S S Ti S S S S Ti S S Ti S S S S Ti S S Ti S S S S Ti S S Ti S S S S Ti S S Ti S S S S Ti S S Ti S S S S Ti S S Ti S S Ga Ga N N Al Al N N Ga Ga N N Al Al N N Ga Ga N N Al Al N N Ga Ga N N Al Al N N Ga Ga N N Al Al N N Ga Ga N N Al Al N N Ga Ga N N Al Al N N Ga Ga N N Al Al N N Ga Ga N N Al Al N N Ga Ga N N Al Al N N Ga Ga N N Al Al N N Ga Ga N N Al Al N N Ga Ga N N Al Al N N Ga Ga N N Al Al N N Ga Ga N N Al Al N N Ga Ga N N Al Al N N Ga Ga N N Al Al N N Ga Ga N N Al Al N N", "substrate_atoms": 120, "positions_from_the_learned_potential_A": [[-12.76, 4.88, 6.6], [-12.77, 1.92, 6.6], [-11.06, 0.9, 8.1], [-11.06, 3.4, 9.0], [-12.76, 0.9, 9.86], [-12.76, 3.39, 10.75], [-11.06, 2.37, 12.24], [-11.06, 4.4, 12.27], [-12.76, 1.03, 15.31], [-12.76, 3.06, 15.33], [-11.06, 2.03, 16.82], [-11.06, 4.53, 17.72], [-12.76, 2.03, 18.59], [-12.76, 4.53, 19.49], [-11.06, 3.51, 20.98], [-11.06, 0.55, 21.01], [-12.76, 2.17, 24.04], [-12.76, 4.2, 24.07], [-11.06, 3.17, 25.56], [-11.04, 0.71, 26.44], [-12.76, 3.17, 27.31], [-12.76, 0.68, 28.16], [-11.09, 4.57, 29.52], [-11.13, 1.59, 29.89], [-9.35, 4.88, 6.6], [-9.36, 1.92, 6.6], [-7.66, 0.9, 8.1], [-7.66, 3.4, 9.0], [-9.36, 0.9, 9.86], [-9.36, 3.39, 10.75], [-7.66, 2.37, 12.24], [-7.66, 4.4, 12.27], [-9.36, 1.03, 15.31], [-9.36, 3.06, 15.33], [-7.66, 2.03, 16.82], [-7.66, 4.53, 17.72], [-9.36, 2.03, 18.59], [-9.36, 4.53, 19.49], [-7.66, 3.51, 20.98], [-7.66, 0.55, 21.01], [-9.36, 2.17, 24.04], [-9.36, 4.2, 24.07], [-7.66, 3.17, 25.56], [-7.67, 0.65, 26.46], [-9.36, 3.16, 27.33], [-9.36, 0.68, 28.24], [-7.8, 4.67, 29.9], [-7.6, 1.69, 29.66], [-5.95, 4.88, 6.6], [-5.96, 1.92, 6.6], [-4.25, 0.9, 8.1], [-4.25, 3.4, 9.0], [-5.95, 0.9, 9.86], [-5.96, 3.39, 10.75], [-4.25, 2.37, 12.24], [-4.25, 4.4, 12.27], [-5.96, 1.03, 15.31], [-5.96, 3.06, 15.33], [-4.25, 2.03, 16.82], [-4.25, 4.53, 17.72], [-5.96, 2.03, 18.59], [-5.96, 4.53, 19.49], [-4.25, 3.51, 20.98], [-4.25, 0.55, 21.01], [-5.96, 2.17, 24.04], [-5.96, 4.2, 24.07], [-4.25, 3.17, 25.56], [-4.25, 0.67, 26.45], [-5.96, 3.16, 27.33], [-5.97, 0.62, 28.2], [-4.12, 4.7, 29.73], [-4.34, 1.73, 29.59], [-2.55, 4.88, 6.6], [-2.56, 1.92, 6.6], [-0.85, 0.9, 8.1], [-0.85, 3.4, 9.0], [-2.55, 0.9, 9.86], [-2.55, 3.39, 10.75], [-0.85, 2.37, 12.24], [-0.85, 4.4, 12.27], [-2.55, 1.03, 15.31], [-2.55, 3.06, 15.33], [-0.85, 2.03, 16.82], [-0.85, 4.53, 17.72], [-2.55, 2.03, 18.59], [-2.55, 4.53, 19.49], [-0.85, 3.51, 20.98], [-0.85, 0.55, 21.01], [-2.55, 2.17, 24.04], [-2.55, 4.2, 24.07], [-0.85, 3.17, 25.56], [-0.83, 0.71, 26.45], [-2.53, 3.19, 27.33], [-2.54, 0.75, 28.19], [-0.89, 4.62, 29.6], [-0.7, 1.63, 30.01], [-16.16, 4.88, 6.6], [-16.17, 1.92, 6.6], [-14.46, 0.9, 8.1], [-14.46, 3.4, 9.0], [-16.16, 0.9, 9.86], [-16.16, 3.39, 10.75], [-14.46, 2.37, 12.24], [-14.46, 4.4, 12.27], [-16.16, 1.03, 15.31], [-16.16, 3.06, 15.33], [-14.46, 2.03, 16.82], [-14.46, 4.53, 17.72], [-16.16, 2.03, 18.59], [-16.16, 4.53, 19.49], [-14.46, 3.51, 20.98], [-14.46, 0.55, 21.01], [-16.16, 2.17, 24.04], [-16.16, 4.2, 24.07], [-14.46, 3.17, 25.56], [-14.48, 0.65, 26.44], [-16.16, 3.17, 27.33], [-16.16, 0.69, 28.23], [-14.45, 4.72, 29.86], [-14.42, 1.75, 29.53], [-7.99, 2.26, 49.22], [-12.15, 4.75, 49.22], [-8.19, 4.07, 49.4], [-11.95, 1.58, 49.4], [-9.16, 4.65, 47.93], [-10.98, 2.16, 47.93], [-9.19, 1.54, 47.9], [-10.96, 4.04, 47.9], [-8.17, 2.16, 46.31], [-11.97, 4.65, 46.31], [-8.21, 4.11, 46.33], [-11.94, 1.62, 46.33], [-9.14, 4.66, 44.77], [-11.0, 2.16, 44.77], [-9.19, 1.55, 44.77], [-10.95, 4.05, 44.77], [-8.18, 2.16, 43.22], [-11.96, 4.64, 43.22], [-8.2, 4.12, 43.22], [-11.95, 1.61, 43.22], [-9.13, 4.66, 41.66], [-11.0, 2.15, 41.66], [-9.18, 1.56, 41.66], [-10.95, 4.04, 41.66], [-8.18, 2.16, 40.1], [-11.96, 4.64, 40.1], [-8.2, 4.12, 40.1], [-11.95, 1.61, 40.1], [-9.13, 4.66, 38.54], [-11.0, 2.15, 38.54], [-9.18, 1.56, 38.54], [-10.95, 4.04, 38.54], [-8.18, 2.16, 36.98], [-11.96, 4.65, 36.97], [-8.19, 4.11, 36.99], [-11.94, 1.61, 36.98], [-9.14, 4.65, 35.44], [-11.01, 2.15, 35.41], [-9.18, 1.55, 35.44], [-10.96, 4.05, 35.42], [-8.16, 2.14, 33.85], [-11.96, 4.64, 33.79], [-8.17, 4.09, 33.89], [-11.95, 1.6, 33.82], [-9.22, 4.71, 32.49], [-10.83, 2.2, 32.43], [-9.16, 1.51, 32.38], [-10.87, 3.99, 32.36], [-2.32, 2.26, 49.22], [-6.48, 4.75, 49.22], [-2.52, 4.07, 49.4], [-6.28, 1.58, 49.4], [-3.49, 4.65, 47.93], [-5.31, 2.16, 47.93], [-3.52, 1.54, 47.9], [-5.28, 4.04, 47.9], [-2.5, 2.16, 46.31], [-6.3, 4.65, 46.31], [-2.54, 4.11, 46.33], [-6.26, 1.62, 46.33], [-3.47, 4.66, 44.77], [-5.33, 2.16, 44.77], [-3.52, 1.55, 44.77], [-5.28, 4.05, 44.77], [-2.51, 2.16, 43.22], [-6.29, 4.64, 43.22], [-2.52, 4.12, 43.22], [-6.28, 1.61, 43.22], [-3.46, 4.66, 41.66], [-5.33, 2.15, 41.66], [-3.51, 1.56, 41.66], [-5.28, 4.04, 41.66], [-2.51, 2.16, 40.1], [-6.29, 4.64, 40.1], [-2.52, 4.12, 40.1], [-6.28, 1.61, 40.1], [-3.46, 4.66, 38.54], [-5.33, 2.15, 38.54], [-3.51, 1.56, 38.54], [-5.28, 4.04, 38.54], [-2.49, 2.16, 36.99], [-6.29, 4.65, 36.99], [-2.51, 4.11, 36.99], [-6.28, 1.61, 37.0], [-3.46, 4.65, 35.45], [-5.32, 2.15, 35.47], [-3.51, 1.55, 35.45], [-5.28, 4.04, 35.45], [-2.49, 2.14, 33.85], [-6.3, 4.64, 33.86], [-2.52, 4.09, 33.87], [-6.28, 1.59, 33.9], [-3.65, 4.72, 32.52], [-5.16, 2.24, 32.58], [-3.53, 1.51, 32.41], [-5.3, 4.0, 32.39], [-13.66, 2.26, 49.22], [-0.81, 4.75, 49.22], [-13.86, 4.07, 49.4], [-0.61, 1.58, 49.4], [-14.83, 4.65, 47.93], [-16.66, 2.16, 47.93], [-14.86, 1.54, 47.9], [-16.63, 4.04, 47.9], [-13.84, 2.16, 46.31], [-0.63, 4.65, 46.31], [-13.88, 4.11, 46.33], [-0.59, 1.62, 46.33], [-14.81, 4.66, 44.77], [-16.67, 2.16, 44.77], [-14.86, 1.55, 44.77], [-16.62, 4.05, 44.77], [-13.85, 2.16, 43.22], [-0.62, 4.64, 43.22], [-13.87, 4.12, 43.22], [-0.6, 1.61, 43.22], [-14.8, 4.66, 41.66], [-16.67, 2.15, 41.66], [-14.85, 1.56, 41.66], [-16.62, 4.04, 41.66], [-13.85, 2.16, 40.1], [-0.62, 4.64, 40.1], [-13.87, 4.12, 40.1], [-0.6, 1.61, 40.1], [-14.8, 4.66, 38.54], [-16.67, 2.15, 38.54], [-14.85, 1.56, 38.54], [-16.62, 4.04, 38.54], [-13.84, 2.15, 36.97], [-0.61, 4.65, 36.97], [-13.86, 4.11, 36.98], [-0.59, 1.61, 36.98], [-14.8, 4.65, 35.4], [-16.66, 2.16, 35.42], [-14.84, 1.56, 35.43], [-16.62, 4.05, 35.42], [-13.85, 2.15, 33.8], [-0.63, 4.64, 33.81], [-13.85, 4.1, 33.82], [-0.63, 1.6, 33.87], [-14.97, 4.72, 32.43], [-16.6, 2.21, 32.44], [-14.93, 1.52, 32.4], [-16.64, 4.0, 32.34]], "relaxed_positions_A": [[-12.76, 4.88, 6.6], [-12.77, 1.92, 6.6], [-11.06, 0.9, 8.1], [-11.06, 3.4, 9.0], [-12.76, 0.9, 9.86], [-12.76, 3.39, 10.75], [-11.06, 2.37, 12.24], [-11.06, 4.4, 12.27], [-12.76, 1.03, 15.31], [-12.76, 3.06, 15.33], [-11.06, 2.03, 16.82], [-11.06, 4.53, 17.72], [-12.76, 2.03, 18.59], [-12.76, 4.53, 19.49], [-11.06, 3.51, 20.98], [-11.06, 0.55, 21.01], [-12.76, 2.17, 24.04], [-12.76, 4.2, 24.07], [-11.06, 3.17, 25.56], [-11.05, 0.71, 26.44], [-12.76, 3.17, 27.32], [-12.76, 0.67, 28.19], [-11.06, 4.58, 29.55], [-11.12, 1.61, 29.88], [-9.35, 4.88, 6.6], [-9.36, 1.92, 6.6], [-7.66, 0.9, 8.1], [-7.66, 3.4, 9.0], [-9.36, 0.9, 9.86], [-9.36, 3.39, 10.75], [-7.66, 2.37, 12.24], [-7.66, 4.4, 12.27], [-9.36, 1.03, 15.31], [-9.36, 3.06, 15.33], [-7.66, 2.03, 16.82], [-7.66, 4.53, 17.72], [-9.36, 2.03, 18.59], [-9.36, 4.53, 19.49], [-7.66, 3.51, 20.98], [-7.66, 0.55, 21.01], [-9.36, 2.17, 24.04], [-9.36, 4.2, 24.07], [-7.66, 3.17, 25.56], [-7.66, 0.66, 26.46], [-9.36, 3.17, 27.33], [-9.36, 0.7, 28.23], [-7.72, 4.69, 29.87], [-7.63, 1.73, 29.66], [-5.95, 4.88, 6.6], [-5.96, 1.92, 6.6], [-4.25, 0.9, 8.1], [-4.25, 3.4, 9.0], [-5.95, 0.9, 9.86], [-5.96, 3.39, 10.75], [-4.25, 2.37, 12.24], [-4.25, 4.4, 12.27], [-5.96, 1.03, 15.31], [-5.96, 3.06, 15.33], [-4.25, 2.03, 16.82], [-4.25, 4.53, 17.72], [-5.96, 2.03, 18.59], [-5.96, 4.53, 19.49], [-4.25, 3.51, 20.98], [-4.25, 0.55, 21.01], [-5.96, 2.17, 24.04], [-5.96, 4.2, 24.07], [-4.25, 3.17, 25.56], [-4.25, 0.67, 26.44], [-5.96, 3.16, 27.33], [-5.96, 0.63, 28.22], [-4.14, 4.69, 29.71], [-4.31, 1.73, 29.62], [-2.55, 4.88, 6.6], [-2.56, 1.92, 6.6], [-0.85, 0.9, 8.1], [-0.85, 3.4, 9.0], [-2.55, 0.9, 9.86], [-2.55, 3.39, 10.75], [-0.85, 2.37, 12.24], [-0.85, 4.4, 12.27], [-2.55, 1.03, 15.31], [-2.55, 3.06, 15.33], [-0.85, 2.03, 16.82], [-0.85, 4.53, 17.72], [-2.55, 2.03, 18.59], [-2.55, 4.53, 19.49], [-0.85, 3.51, 20.98], [-0.85, 0.55, 21.01], [-2.55, 2.17, 24.04], [-2.55, 4.2, 24.07], [-0.85, 3.17, 25.56], [-0.84, 0.71, 26.45], [-2.54, 3.19, 27.33], [-2.54, 0.74, 28.2], [-0.87, 4.61, 29.61], [-0.76, 1.63, 29.96], [-16.16, 4.88, 6.6], [-16.17, 1.92, 6.6], [-14.46, 0.9, 8.1], [-14.46, 3.4, 9.0], [-16.16, 0.9, 9.86], [-16.16, 3.39, 10.75], [-14.46, 2.37, 12.24], [-14.46, 4.4, 12.27], [-16.16, 1.03, 15.31], [-16.16, 3.06, 15.33], [-14.46, 2.03, 16.82], [-14.46, 4.53, 17.72], [-16.16, 2.03, 18.59], [-16.16, 4.53, 19.49], [-14.46, 3.51, 20.98], [-14.46, 0.55, 21.01], [-16.16, 2.17, 24.04], [-16.16, 4.2, 24.07], [-14.46, 3.17, 25.56], [-14.47, 0.64, 26.44], [-16.16, 3.17, 27.34], [-16.16, 0.67, 28.24], [-14.45, 4.7, 29.86], [-14.44, 1.74, 29.57], [-8.0, 2.25, 49.26], [-12.16, 4.75, 49.27], [-8.2, 4.06, 49.45], [-11.96, 1.57, 49.45], [-9.16, 4.64, 47.97], [-10.99, 2.15, 47.97], [-9.19, 1.54, 47.95], [-10.96, 4.03, 47.95], [-8.18, 2.15, 46.35], [-11.98, 4.64, 46.35], [-8.21, 4.1, 46.38], [-11.94, 1.61, 46.38], [-9.14, 4.65, 44.82], [-11.01, 2.15, 44.82], [-9.2, 1.55, 44.82], [-10.96, 4.04, 44.82], [-8.18, 2.15, 43.26], [-11.97, 4.63, 43.26], [-8.2, 4.11, 43.26], [-11.95, 1.6, 43.26], [-9.14, 4.65, 41.7], [-11.01, 2.15, 41.7], [-9.19, 1.55, 41.7], [-10.95, 4.03, 41.7], [-8.18, 2.15, 40.14], [-11.97, 4.63, 40.14], [-8.2, 4.11, 40.14], [-11.95, 1.6, 40.14], [-9.14, 4.65, 38.58], [-11.01, 2.15, 38.58], [-9.19, 1.55, 38.58], [-10.95, 4.03, 38.58], [-8.19, 2.15, 37.02], [-11.97, 4.64, 37.02], [-8.2, 4.1, 37.03], [-11.95, 1.61, 37.02], [-9.15, 4.65, 35.49], [-11.01, 2.15, 35.46], [-9.19, 1.54, 35.48], [-10.97, 4.04, 35.46], [-8.17, 2.14, 33.89], [-11.97, 4.64, 33.84], [-8.18, 4.08, 33.94], [-11.95, 1.6, 33.86], [-9.26, 4.72, 32.56], [-10.83, 2.21, 32.48], [-9.16, 1.51, 32.4], [-10.91, 4.0, 32.38], [-2.33, 2.25, 49.26], [-6.49, 4.75, 49.27], [-2.53, 4.06, 49.45], [-6.29, 1.57, 49.45], [-3.49, 4.64, 47.97], [-5.32, 2.15, 47.97], [-3.52, 1.54, 47.95], [-5.29, 4.03, 47.95], [-2.51, 2.15, 46.35], [-6.31, 4.64, 46.35], [-2.54, 4.1, 46.38], [-6.27, 1.61, 46.38], [-3.47, 4.65, 44.82], [-5.34, 2.15, 44.82], [-3.52, 1.55, 44.82], [-5.29, 4.04, 44.82], [-2.51, 2.15, 43.26], [-6.3, 4.63, 43.26], [-2.53, 4.11, 43.26], [-6.28, 1.6, 43.26], [-3.47, 4.65, 41.7], [-5.34, 2.15, 41.7], [-3.52, 1.55, 41.7], [-5.28, 4.03, 41.7], [-2.51, 2.15, 40.14], [-6.3, 4.63, 40.14], [-2.53, 4.11, 40.14], [-6.28, 1.6, 40.14], [-3.47, 4.65, 38.58], [-5.34, 2.15, 38.58], [-3.52, 1.55, 38.58], [-5.28, 4.03, 38.58], [-2.5, 2.15, 37.03], [-6.3, 4.64, 37.03], [-2.51, 4.1, 37.03], [-6.29, 1.6, 37.04], [-3.47, 4.65, 35.5], [-5.33, 2.15, 35.51], [-3.51, 1.54, 35.49], [-5.28, 4.04, 35.49], [-2.49, 2.14, 33.89], [-6.31, 4.63, 33.9], [-2.53, 4.09, 33.91], [-6.29, 1.59, 33.94], [-3.66, 4.72, 32.57], [-5.17, 2.24, 32.6], [-3.53, 1.5, 32.43], [-5.31, 4.0, 32.41], [-13.67, 2.25, 49.26], [-0.82, 4.75, 49.27], [-13.87, 4.06, 49.45], [-0.61, 1.57, 49.45], [-14.84, 4.64, 47.97], [-16.66, 2.15, 47.97], [-14.87, 1.54, 47.95], [-16.63, 4.03, 47.95], [-13.85, 2.15, 46.35], [-0.63, 4.64, 46.35], [-13.88, 4.1, 46.38], [-0.6, 1.61, 46.38], [-14.82, 4.65, 44.82], [-16.68, 2.15, 44.82], [-14.87, 1.55, 44.82], [-16.63, 4.04, 44.82], [-13.85, 2.15, 43.26], [-0.63, 4.63, 43.26], [-13.87, 4.11, 43.26], [-0.61, 1.6, 43.26], [-14.81, 4.65, 41.7], [-16.68, 2.15, 41.7], [-14.86, 1.55, 41.7], [-16.63, 4.03, 41.7], [-13.85, 2.15, 40.14], [-0.63, 4.63, 40.14], [-13.87, 4.11, 40.14], [-0.61, 1.6, 40.14], [-14.81, 4.65, 38.58], [-16.68, 2.15, 38.58], [-14.86, 1.55, 38.58], [-16.63, 4.03, 38.58], [-13.85, 2.15, 37.02], [-0.61, 4.64, 37.02], [-13.87, 4.1, 37.02], [-0.6, 1.61, 37.02], [-14.81, 4.65, 35.46], [-16.67, 2.15, 35.47], [-14.85, 1.55, 35.46], [-16.63, 4.04, 35.46], [-13.85, 2.15, 33.85], [-0.64, 4.64, 33.86], [-13.86, 4.1, 33.87], [-0.62, 1.6, 33.91], [-14.98, 4.71, 32.49], [-16.58, 2.22, 32.49], [-14.92, 1.52, 32.41], [-16.65, 4.01, 32.37]], "largest_force_eV_per_A": 0.021}, "run_times": ["structure search with the learned potential PET-MAD and D3 (264 atoms): 508 s on 16 vCPUs (AMD EPYC).", "r²SCAN+rVV10 potentials and edges of a bulk crystal in our DFT code, 2 runs (8 atoms): 4 to 5 s each on 16 vCPUs (AMD EPYC).", "HSE06 band edges of a bulk crystal in our DFT code, 2 runs (8 atoms): 6 to 7 s each on 16 vCPUs (AMD EPYC).", "r²SCAN+rVV10 relaxation of a slab in our DFT code, 5 runs (120 to 264 atoms): 148 to 1,175 s each on 16 vCPUs (AMD EPYC, Intel Xeon).", "r²SCAN+rVV10 single point of a slab in our DFT code, 5 runs (120 to 264 atoms): 54 to 407 s each on 16 vCPUs (AMD EPYC, Intel Xeon)."]}